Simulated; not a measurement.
{"molecule": "COI", "what": "How iodooxocarbon ionises, takes up an electron and breaks into ions, in the gas", "formula": "CIO", "about": "Each species is calculated as one molecule in vacuum, in its lowest form found. Molecules are chosen to fill series, and some have never been made.", "method": {"program": "PySCF 2.15.1, with density fitting. Our own code converges most of its orbitals, by direct minimisation, moves the atoms, and does some of its sums in a faster order.", "structures": "Relaxed in ωB97X-D3(BJ) and def2-TZVP (def2-SVP on C and H past 12 atoms), with core potentials beyond Kr, and with diffuse s and p functions for an anion. Differences of its forces gave the harmonic vibrations. Hirshfeld's charges and spins rest on spherical, spin-restricted Hartree–Fock atoms in their ground configurations, with fractional fillings.", "search": "A neutral's shapes, conformers and spins were searched with the learned potential OrbMol-v2, and then with DFT. Each ion was relaxed in its likely spins, first in def2-SVP, from the neutral's structure, from forms that the potential proposed and, with up to 8 atoms, from stretched and bent ones. It's the lowest form that any start reached, even if its bonds changed. Other isomers weren't searched for, and may lie lower."}, "no_result": "No intact minimum of COI was found: in ωB97X-D3(BJ) it relaxed to a form with a broken C–I bond (3.10 Å).", "run_times": ["search over shapes, conformers and spins, with the learned potential OrbMol-v2 (3 atoms): 9 s on 4 vCPUs (AMD EPYC).", "ωB97X-D3(BJ) relaxations of a neutral species, in PySCF (3 atoms): 46 s on 4 vCPUs (AMD EPYC).", "ωB97X-D3(BJ) relaxations of a neutral species, with its vibrations, and its single points in four functionals and with spin–orbit coupling, and its ions at that structure, its Hartree–Fock orbitals and its dipole in small fields, in PySCF, 4 runs (1 to 2 atoms): 21 to 83 s each on 4 vCPUs (AMD EPYC).", "CCSD(T) in a quadruple-zeta basis, in PySCF, 11 runs (1 to 2 atoms): 5 to 51 s each on 4 vCPUs (AMD EPYC).", "ωB97X-D3(BJ) relaxations of a cation, with its vibrations, and its single points in four functionals and with spin–orbit coupling, in PySCF, 4 runs (1 to 2 atoms): 7 to 61 s each on 4 vCPUs (AMD EPYC).", "ωB97X-D3(BJ) relaxations of an anion, with its vibrations, and its single points in four functionals and with spin–orbit coupling, in PySCF, 3 runs (1 to 2 atoms): 10 to 134 s each on 4 vCPUs (AMD EPYC).", "ωB97X-D3(BJ) relaxations of an anion, in PySCF (2 atoms): 14 s on 4 vCPUs (AMD EPYC)."]}